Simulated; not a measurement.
{"series": "Core-level shifts of the host's atoms around an interstitial guest next to a vacancy of O in bixbyite Y₂O₃", "what_changes": "the guest and the charge, and with them at times the shape or the kind of site", "about": "These values are gathered from the members' own records, and the series may have further members that aren't given here. A pair of members is compared in the methods that have both. The methods disagree on it if two put it in opposite orders, each by more than any stated margin, and it's otherwise too close to tell if one is within that margin. Signs are counted likewise. A percentage is null where the mean size is within the margin. Agreement between methods doesn't show that they're right.", "quantities": [{"quantity": "the Y 3d shift of the defect's own Y, or else of the one whose bonds it changes most, or if our count of bonds finds none, of the one within 5.5 Å that has the largest initial-state shift, against its own site in the perfect crystal (or, if it's on none, the mean of the sites), in eV", "methods_and_checks": ["Each is a ΔSCF shift in VASP, with a whole core hole, on r²SCAN's structure in a cell of 160 sites, and is positive for a higher binding energy. A small v is a vacancy. This method missed its lab check: r²SCAN's shifts of hosts' atoms were a mean 56% off those measured for the same bonds at surfaces, at interfaces and in films, mostly too large at charged defects and too small at neutral ones, and its shifts of guests were 89% off. That of Si–H in silicon had the wrong sign, and no metal's line was checked."], "members": [{"member": "v_O–H_i(+1)", "note": "The Y is on or near a site of its own, 2.4 Å from the nearest part of the defect, and has 5 O at 2.19 to 2.30 Å and 1 H at 2.38 Å. The H fills the vacancy, so this is simply H on that site.", "r²SCAN": 0.43, "HSE06": 0.45, "PBEsol": 0.39}, {"member": "v_O–H_i(-1)", "note": "The Y is on or near a site of its own, 2.3 Å from the nearest part of the defect, and has 5 O at 2.25 to 2.36 Å and 1 H at 2.28 Å.", "r²SCAN": -0.74, "HSE06": -0.78, "PBEsol": -0.67}], "agreement": {"margin": 0.1, "all methods": {"on_each_member's_sign": {"agree": 2, "disagree": 0}, "on_each_pair's_order": {"agree": 1, "disagree": 0}}, "HSE06 against r²SCAN": {"on_each_member's_sign": {"agree": 2, "disagree": 0}, "on_each_pair's_order": {"agree": 1, "disagree": 0}, "mean_difference": -0.01, "mean_absolute_difference_as_percent_of_the_mean_size": 5.1, "mean_absolute_difference_in_changes_between_members_as_percent_of_their_mean_size": 5.1}, "PBEsol against r²SCAN": {"on_each_member's_sign": {"agree": 2, "disagree": 0}, "on_each_pair's_order": {"agree": 1, "disagree": 0}, "mean_difference": 0.015, "mean_absolute_difference_as_percent_of_the_mean_size": 9.4, "mean_absolute_difference_in_changes_between_members_as_percent_of_their_mean_size": 9.4}}}, {"quantity": "the O 1s shift of any O that is bonded to H, or else of the defect's own O, or else of the one whose bonds it changes most, or if our count of bonds finds none, of the one within 5.5 Å that has the largest initial-state shift, against its own site in the perfect crystal (or, if it's on none, the mean of the sites), in eV", "methods_and_checks": ["Each is a ΔSCF shift in VASP, with a whole core hole, on r²SCAN's structure in a cell of 160 sites, and is positive for a higher binding energy. A small v is a vacancy. This method missed its lab check: r²SCAN's shifts of hosts' atoms were a mean 56% off those measured for the same bonds at surfaces, at interfaces and in films, mostly too large at charged defects and too small at neutral ones, and its shifts of guests were 89% off. That of Si–H in silicon had the wrong sign, and no metal's line was checked."], "members": [{"member": "v_O–H_i(+1)", "note": "The O is on or near a site of its own, 4.6 Å from the nearest part of the defect, and has 4 Y at 2.18 to 2.35 Å. It was chosen for its initial-state shift. The H fills the vacancy, so this is simply H on that site.", "r²SCAN": 0.43, "HSE06": 0.44, "PBEsol": 0.42}, {"member": "v_O–H_i(-1)", "note": "The O is on or near a site of its own, 2.5 Å from the nearest part of the defect, and has 4 Y at 2.21 to 2.29 Å. It was chosen for its initial-state shift.", "r²SCAN": -0.37, "HSE06": -0.38, "PBEsol": -0.34}], "agreement": {"margin": 0.1, "all methods": {"on_each_member's_sign": {"agree": 2, "disagree": 0}, "on_each_pair's_order": {"agree": 1, "disagree": 0}}, "HSE06 against r²SCAN": {"on_each_member's_sign": {"agree": 2, "disagree": 0}, "on_each_pair's_order": {"agree": 1, "disagree": 0}, "mean_difference": 0.0, "mean_absolute_difference_as_percent_of_the_mean_size": 2.5, "mean_absolute_difference_in_changes_between_members_as_percent_of_their_mean_size": 2.5}, "PBEsol against r²SCAN": {"on_each_member's_sign": {"agree": 2, "disagree": 0}, "on_each_pair's_order": {"agree": 1, "disagree": 0}, "mean_difference": 0.01, "mean_absolute_difference_as_percent_of_the_mean_size": 5.0, "mean_absolute_difference_in_changes_between_members_as_percent_of_their_mean_size": 5.0}}}]}